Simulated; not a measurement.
{"material": "P-43m Cu₃VSe₄(100) on Fd-3m C(100)", "family": "junctions of semiconductors and insulators", "design": {"substrate": "C", "film": "Cu3VSe4", "fit": 1}, "method": "One abrupt interface between two stoichiometric slabs in vacuum, at 0 K, with the film strained to the substrate. Indices are on the axes of each space group's standard setting. Each crystal was relaxed beforehand in r²SCAN+rVV10 in VASP. The learned potential PET-MAD ranked its faces and endings, and with D3 chose the arrangement, and but for magnetic metals and some other magnets set the film's thinning and inner displacements and each slab's far face, which DFT holds as they are. r²SCAN+rVV10 in our DFT code (PAW, 480 eV, dipole correction) relaxed up to 6 Å on each side of the interface, and the same atoms of each slab alone, for up to three pairs of endings. The values are those of the pair with the highest work of separation less the cost of its two cuts, which is the potential's less what the bare slabs gain in DFT. That pair's bare film is then compared, by its shape, with a table, made once beforehand, of the substrates that this library's calculations relaxed for the same cut of its face. Here the most like of them lies clearly above the lowest in a cell that tiles this one, of those with no more paired anions. So the film is also started from that lowest slab, strained to fit, and relaxed and run in the same way as the search's. It ends 0.21 J/m² lower, so the work of separation, the film's bare levels and the dipole are that film's. The field that carries the film's band edges to the interface in the joined cell is still fitted with the search's own film. Band edges are those of the unstrained bulk crystals in HSE06, plus any spin–orbit shift, lined up by the atoms' potentials in each slab's middle, and followed to the interface along any field there. The spin–orbit shifts of Cu₃VSe₄ are from r²SCAN in VASP.", "check_against_measurements": {"summary": "The valence offsets were compared with published measurements on 103 pairs, whatever face was measured, and the conduction offsets on 40, many of them derived from measured gaps. They were 0.91 and 0.93 eV off (root mean square). Half of the valence offsets were within 0.38 eV, but 19 missed by over 1 eV, and the worst by 3.9 eV. Sorted afterwards, those with a face that is said to be made neutral by a partly filled plane, or with a warning of a field, did no better than predicting no change, and those with a gap of over 6 eV were about 1.2 eV off. The work and the dipole are unchecked. About a fifth of the library was added after this comparison: most of its magnets, ordered alloys and semimetals, every crystal of over 24 atoms, and those with Pr, Nd or a noble gas.", "properties": {"valence offset": {"bar": "missed, with a mean error in a change of 0.92 eV, against a bar of 0.35 and 1.76 for predicting no change", "least_change_taken_as_resolved": "0.95 eV"}, "conduction offset": {"bar": "missed, with a mean error in a change of 0.70 eV, against a bar of 0.35 and 1.42 for predicting no change", "least_change_taken_as_resolved": "0.95 eV"}}}, "known_limit": "Our DFT code often warns that a k-mesh, which is shifted off Γ, lacks the crystal's symmetry. For 107 bulk crystals with that warning, the HSE06 gaps were within 0.1 eV of VASP's. Its effect on the slabs is untested.", "warnings": ["Nothing tests how far the two crystals would react in time, or whether this interface could be grown. Other faces, endings or oxygen contents can give very different values."], "caution": "Some of these results are doubtful; see the notes after them.", "substrate": {"formula": "C", "space_group": "Fd-3m", "lattice_lengths_A": [3.559, 3.559, 3.559], "face": "(100)", "cells_in_the_ending": 1, "outer_planes_before_relaxing": "C, C at 0.9 Å, C at 1.8 Å, C at 2.7 Å", "hse06_gap_eV": 5.3, "r2scan_rvv10_gap_without_spin_orbit_coupling_eV": 4.34, "spin_orbit_coupling_included": false, "bare_ionisation_energy_eV": null, "bare_electron_affinity_eV": null}, "film": {"formula": "Cu3VSe4", "space_group": "P-43m", "lattice_lengths_A": [5.546, 5.546, 5.546], "face": "(100)", "cells_in_the_ending": 2, "outer_planes_before_relaxing": "Cu, Se₄ at 1.4 Å, Cu₄V₂ at 2.8 Å", "on_the_relaxed_bare_face": "each element's outermost atom lies at a depth of 0.0 Å for Se, 1.2 Å for Cu and 1.4 Å for V", "note": "The lattice lengths are the unstrained crystal's, and the bare levels the strained film's.", "hse06_gap_eV": 1.7, "r2scan_rvv10_gap_without_spin_orbit_coupling_eV": 0.99, "spin_orbit_coupling_included": true, "bare_ionisation_energy_eV": 5.91, "bare_electron_affinity_eV": 4.21}, "fit": "2 cells of Cu₃VSe₄(100) on 10 of C(100), with [01-1] along [01-2], in 63.3 Å² and 244 atoms; the film is strained by +1.5% and +1.5% in the plane and −0.7% along its normal", "values": {"valence_offset_eV": 0.66, "conduction_offset_eV": -2.94, "work_of_separation_J_per_m2": null, "shortest_distance_across_A": 1.95, "interface_dipole_eV": null, "alignment": "straddling (type I), with the lower conduction edge in Cu₃VSe₄ and the higher valence edge in Cu₃VSe₄"}, "standard_errors": {}, "definitions": {"valence_offset_eV": "The film's valence edge less the substrate's.", "conduction_offset_eV": "The film's conduction edge less the substrate's.", "work_of_separation_J_per_m2": "The energy to part the interface into two relaxed slabs, with the film still strained.", "shortest_distance_across_A": "The shortest distance between an atom of the substrate and one of the film.", "interface_dipole_eV": "How far joining raises the film's levels against the substrate's, from where a common vacuum level puts them."}, "search": ["C ends, before relaxing and in one cell of its face, in C, C at 0.9 Å, C at 1.8 Å, C at 2.7 Å", "Cu₃VSe₄(100) is made neutral by a partly filled outer plane, and ends, before relaxing and in 2 cells of its face, in Cu, Se₄ at 1.4 Å, Cu₄V₂ at 2.8 Å", "the far face of C, away from the interface, is capped with hydrogen, which the count of atoms includes"], "other_endings": [], "bonding": "shortest distance across 1.95 Å (Cu–C, the film's atom first); contacts within 1.17 times their covalent radii and 0.7 Å of both atoms' shortest: Cu–C 3.2 per nm² at 1.95 Å", "structure": {"cell_A": [[2.516, 7.549, 0.0], [-7.549, 2.516, 0.0], [0.0, 0.0, 51.2]], "symbols": "C C C C C C C C C C C C C C C C H H C C C C C C C C C C C C C C C C H H C C C C C C C C C C C C C C C C H H C C C C C C C C C C C C C C C C H H C C C C C C C C C C C C C C C C H H C C C C C C C C C C C C C C C C H H C C C C C C C C C C C C C C C C H H C C C C C C C C C C C C C C C C H H C C C C C C C C C C C C C C C C H H C C C C C C C C C C C C C C C C H H Cu Se Se Se Se Cu Cu V Cu Cu V Se Se Se Se Cu Cu Se Se Se Se Cu Cu V Cu Cu V Se Se Se Se Cu Cu Se Se Se Se Cu Cu V Cu Cu V Se Se Se Se Cu Cu Se Se Se Se Cu Cu V Cu Cu V Se Se Se Se Cu", "substrate_atoms": 180, "positions_from_the_learned_potential_A": [[-4.88, 3.78, 7.78], [-5.04, 2.52, 8.61], [-3.78, 2.52, 9.51], [-3.77, 3.77, 10.4], [-5.03, 3.77, 11.28], [-5.03, 2.52, 12.17], [-3.77, 2.52, 13.06], [-3.77, 3.77, 13.95], [-5.03, 3.77, 14.84], [-5.03, 2.52, 15.73], [-3.77, 2.52, 16.62], [-3.78, 3.77, 17.51], [-5.03, 3.78, 18.42], [-5.03, 2.42, 19.28], [-3.78, 2.52, 20.23], [-4.35, 3.78, 20.91], [-5.28, 3.78, 6.76], [-3.88, 3.77, 7.53], [-4.88, 6.29, 7.78], [-5.04, 5.03, 8.61], [-3.78, 5.03, 9.51], [-3.77, 6.29, 10.4], [-5.03, 6.29, 11.28], [-5.03, 5.03, 12.17], [-3.77, 5.03, 13.06], [-3.77, 6.29, 13.95], [-5.03, 6.29, 14.84], [-5.03, 5.03, 15.73], [-3.77, 5.03, 16.62], [-3.78, 6.29, 17.51], [-5.04, 6.29, 18.37], [-5.03, 5.13, 19.29], [-3.78, 5.03, 20.23], [-3.22, 6.29, 20.91], [-5.28, 6.29, 6.76], [-3.88, 6.29, 7.53], [-4.88, 8.81, 7.78], [-5.04, 7.55, 8.61], [-3.78, 7.55, 9.51], [-3.77, 8.81, 10.4], [-5.03, 8.81, 11.28], [-5.03, 7.55, 12.17], [-3.77, 7.55, 13.06], [-3.77, 8.81, 13.95], [-5.03, 8.81, 14.84], [-5.03, 7.55, 15.73], [-3.77, 7.55, 16.62], [-3.79, 8.81, 17.51], [-5.03, 8.81, 18.43], [-5.04, 7.46, 19.29], [-3.77, 7.55, 20.22], [-4.29, 8.8, 20.96], [-5.28, 8.81, 6.76], [-3.88, 8.8, 7.53], [-2.37, 3.78, 7.78], [-2.52, 2.52, 8.61], [-1.26, 2.52, 9.51], [-1.26, 3.77, 10.4], [-2.52, 3.77, 11.28], [-2.52, 2.52, 12.17], [-1.26, 2.52, 13.06], [-1.26, 3.77, 13.95], [-2.52, 3.77, 14.84], [-2.52, 2.52, 15.73], [-1.26, 2.52, 16.62], [-1.25, 3.78, 17.51], [-2.52, 3.77, 18.36], [-2.52, 2.62, 19.29], [-1.26, 2.52, 20.24], [-0.69, 3.79, 20.91], [-2.76, 3.78, 6.76], [-1.36, 3.77, 7.53], [-2.37, 6.29, 7.78], [-2.52, 5.03, 8.61], [-1.26, 5.03, 9.51], [-1.26, 6.29, 10.4], [-2.52, 6.29, 11.28], [-2.52, 5.03, 12.17], [-1.26, 5.03, 13.06], [-1.26, 6.29, 13.95], [-2.52, 6.29, 14.84], [-2.52, 5.03, 15.73], [-1.26, 5.03, 16.62], [-1.27, 6.29, 17.51], [-2.52, 6.3, 18.41], [-2.52, 4.94, 19.28], [-1.27, 5.03, 20.23], [-1.83, 6.3, 20.9], [-2.76, 6.29, 6.76], [-1.36, 6.29, 7.53], [-2.37, 8.81, 7.78], [-2.52, 7.55, 8.61], [-1.26, 7.55, 9.51], [-1.26, 8.81, 10.4], [-2.52, 8.81, 11.28], [-2.52, 7.55, 12.17], [-1.26, 7.55, 13.06], [-1.26, 8.81, 13.95], [-2.52, 8.81, 14.84], [-2.52, 7.55, 15.73], [-1.26, 7.55, 16.62], [-3.76, 1.26, 17.51], [-2.52, 8.82, 18.36], [-2.52, 7.65, 19.28], [-1.27, 7.56, 20.24], [-3.22, 1.27, 20.91], [-2.76, 8.81, 6.76], [-1.36, 8.8, 7.53], [0.15, 1.26, 7.78], [2.51, 7.55, 8.61], [-6.29, 2.52, 9.51], [-6.29, 3.77, 10.4], [-0.0, 1.26, 11.28], [0.0, 0.0, 12.17], [-6.29, 2.52, 13.06], [-6.29, 3.77, 13.95], [-0.0, 1.26, 14.84], [0.0, 0.0, 15.73], [-6.29, 2.52, 16.62], [-6.28, 3.77, 17.51], [0.0, 1.25, 18.38], [-0.0, 0.08, 19.3], [-6.29, 2.51, 20.22], [-5.74, 3.78, 20.89], [-0.25, 1.26, 6.76], [-6.39, 3.77, 7.53], [0.15, 3.78, 7.78], [-0.01, 2.52, 8.61], [-6.29, 5.03, 9.51], [-6.29, 6.29, 10.4], [-0.0, 3.77, 11.28], [-0.0, 2.52, 12.17], [-6.29, 5.03, 13.06], [1.26, 3.77, 13.95], [-0.0, 3.77, 14.84], [-0.0, 2.52, 15.73], [-6.29, 5.03, 16.62], [1.25, 3.77, 17.51], [-0.0, 3.77, 18.42], [-0.0, 2.42, 19.29], [-6.29, 5.04, 20.22], [0.7, 3.78, 20.91], [-0.25, 3.78, 6.76], [1.15, 3.77, 7.53], [0.15, 6.29, 7.78], [-0.01, 5.03, 8.61], [1.26, 5.03, 9.51], [1.26, 6.29, 10.4], [-0.0, 6.29, 11.28], [-0.0, 5.03, 12.17], [1.26, 5.03, 13.06], [1.26, 6.29, 13.95], [0.0, 6.29, 14.84], [-0.0, 5.03, 15.73], [1.26, 5.03, 16.62], [1.26, 6.29, 17.51], [-0.01, 6.29, 18.37], [-0.01, 5.12, 19.29], [1.25, 5.04, 20.22], [1.76, 6.3, 20.95], [-0.25, 6.29, 6.76], [1.15, 6.29, 7.53], [-2.37, 1.26, 7.78], [-0.01, 7.55, 8.61], [1.26, 7.55, 9.51], [-1.26, 1.26, 10.4], [-2.52, 1.26, 11.28], [-0.0, 7.55, 12.17], [1.26, 7.55, 13.06], [-1.26, 1.26, 13.95], [-2.52, 1.26, 14.84], [-0.0, 7.55, 15.73], [1.26, 7.55, 16.62], [-1.27, 1.26, 17.51], [-2.52, 1.26, 18.43], [-0.01, 7.45, 19.29], [1.25, 7.55, 20.22], [-1.83, 1.26, 20.9], [-2.76, 1.26, 6.76], [-1.36, 1.26, 7.53], [-2.57, 3.56, 44.44], [-3.21, 1.69, 43.29], [-1.96, 5.44, 43.29], [-5.69, 6.82, 43.34], [-7.02, 2.82, 43.34], [-1.28, 1.05, 41.97], [-5.14, 2.33, 41.96], [-2.58, 3.56, 41.91], [-3.89, 6.08, 41.98], [-0.03, 4.79, 41.97], [-5.1, 8.59, 42.0], [-4.41, 4.18, 40.61], [-0.75, 2.95, 40.61], [0.62, 6.69, 40.63], [-3.27, 7.98, 40.64], [-2.58, 3.56, 39.21], [-5.1, 8.59, 39.21], [-3.2, 1.73, 37.8], [-1.96, 5.39, 37.79], [-5.71, 6.76, 37.8], [-7.0, 2.87, 37.79], [-1.32, 1.04, 36.46], [-5.1, 2.3, 36.44], [-2.58, 3.56, 36.45], [-3.84, 6.08, 36.46], [-0.06, 4.81, 36.44], [-5.1, 8.59, 36.45], [-4.41, 4.18, 35.11], [-0.75, 2.94, 35.11], [0.62, 6.69, 35.11], [-3.27, 7.97, 35.11], [-2.58, 3.56, 33.7], [-5.1, 8.59, 33.7], [-3.2, 1.73, 32.29], [-1.96, 5.39, 32.29], [-5.71, 6.76, 32.29], [-7.0, 2.87, 32.29], [-1.32, 1.04, 30.96], [-5.1, 2.3, 30.94], [-2.58, 3.56, 30.94], [-3.84, 6.08, 30.96], [-0.06, 4.81, 30.94], [-5.1, 8.59, 30.94], [-4.41, 4.18, 29.6], [-0.75, 2.94, 29.6], [0.62, 6.69, 29.6], [-3.27, 7.97, 29.6], [-2.57, 3.58, 28.18], [-5.09, 8.61, 28.21], [-3.2, 1.75, 26.76], [-1.94, 5.41, 26.76], [-5.69, 6.77, 26.79], [-7.02, 2.91, 26.81], [-1.3, 1.09, 25.42], [-5.11, 2.41, 25.44], [-2.57, 3.58, 25.41], [-3.84, 6.09, 25.43], [-0.04, 4.76, 25.42], [-5.09, 8.62, 25.5], [-4.34, 4.2, 24.07], [-0.82, 2.97, 24.04], [0.63, 6.68, 24.11], [-3.26, 8.05, 24.11], [-5.06, 8.74, 22.76]], "relaxed_positions_A": [[-4.88, 3.78, 7.78], [-5.04, 2.52, 8.61], [-3.78, 2.52, 9.51], [-3.77, 3.77, 10.4], [-5.03, 3.77, 11.28], [-5.03, 2.52, 12.17], [-3.77, 2.52, 13.06], [-3.77, 3.77, 13.95], [-5.03, 3.77, 14.84], [-5.03, 2.52, 15.73], [-3.77, 2.52, 16.62], [-3.78, 3.77, 17.51], [-5.03, 3.77, 18.42], [-5.03, 2.43, 19.29], [-3.78, 2.52, 20.24], [-4.35, 3.77, 20.9], [-5.28, 3.78, 6.76], [-3.88, 3.77, 7.53], [-4.88, 6.29, 7.78], [-5.04, 5.03, 8.61], [-3.78, 5.03, 9.51], [-3.77, 6.29, 10.4], [-5.03, 6.29, 11.28], [-5.03, 5.03, 12.17], [-3.77, 5.03, 13.06], [-3.77, 6.29, 13.95], [-5.03, 6.29, 14.84], [-5.03, 5.03, 15.73], [-3.77, 5.03, 16.62], [-3.77, 6.29, 17.51], [-5.03, 6.29, 18.37], [-5.03, 5.12, 19.29], [-3.78, 5.03, 20.24], [-3.21, 6.29, 20.9], [-5.28, 6.29, 6.76], [-3.88, 6.29, 7.53], [-4.88, 8.81, 7.78], [-5.04, 7.55, 8.61], [-3.78, 7.55, 9.51], [-3.77, 8.81, 10.4], [-5.03, 8.81, 11.28], [-5.03, 7.55, 12.17], [-3.77, 7.55, 13.06], [-3.77, 8.81, 13.95], [-5.03, 8.81, 14.84], [-5.03, 7.55, 15.73], [-3.77, 7.55, 16.62], [-3.78, 8.81, 17.51], [-5.04, 8.81, 18.43], [-5.03, 7.47, 19.3], [-3.77, 7.55, 20.23], [-4.29, 8.8, 20.95], [-5.28, 8.81, 6.76], [-3.88, 8.8, 7.53], [-2.37, 3.78, 7.78], [-2.52, 2.52, 8.61], [-1.26, 2.52, 9.51], [-1.26, 3.77, 10.4], [-2.52, 3.77, 11.28], [-2.52, 2.52, 12.17], [-1.26, 2.52, 13.06], [-1.26, 3.77, 13.95], [-2.52, 3.77, 14.84], [-2.52, 2.52, 15.73], [-1.26, 2.52, 16.62], [-1.25, 3.77, 17.51], [-2.52, 3.77, 18.37], [-2.52, 2.6, 19.3], [-1.26, 2.52, 20.24], [-0.69, 3.77, 20.9], [-2.76, 3.78, 6.76], [-1.36, 3.77, 7.53], [-2.37, 6.29, 7.78], [-2.52, 5.03, 8.61], [-1.26, 5.03, 9.51], [-1.26, 6.29, 10.4], [-2.52, 6.29, 11.28], [-2.52, 5.03, 12.17], [-1.26, 5.03, 13.06], [-1.26, 6.29, 13.95], [-2.52, 6.29, 14.84], [-2.52, 5.03, 15.73], [-1.26, 5.03, 16.62], [-1.27, 6.29, 17.51], [-2.52, 6.29, 18.42], [-2.52, 4.94, 19.29], [-1.26, 5.03, 20.24], [-1.82, 6.29, 20.91], [-2.76, 6.29, 6.76], [-1.36, 6.29, 7.53], [-2.37, 8.81, 7.78], [-2.52, 7.55, 8.61], [-1.26, 7.55, 9.51], [-1.26, 8.81, 10.4], [-2.52, 8.81, 11.28], [-2.52, 7.55, 12.17], [-1.26, 7.55, 13.06], [-1.26, 8.81, 13.95], [-2.52, 8.81, 14.84], [-2.52, 7.55, 15.73], [-1.26, 7.55, 16.62], [-3.77, 1.26, 17.5], [-2.52, 8.81, 18.36], [-2.52, 7.64, 19.29], [-1.26, 7.55, 20.24], [-3.21, 1.26, 20.91], [-2.76, 8.81, 6.76], [-1.36, 8.8, 7.53], [0.15, 1.26, 7.78], [2.51, 7.55, 8.61], [-6.29, 2.52, 9.51], [-6.29, 3.77, 10.4], [-0.0, 1.26, 11.28], [0.0, 0.0, 12.17], [-6.29, 2.52, 13.06], [-6.29, 3.77, 13.95], [0.0, 1.26, 14.84], [0.0, 0.0, 15.73], [-6.29, 2.52, 16.62], [-6.28, 3.77, 17.51], [-0.0, 1.25, 18.37], [0.0, 0.08, 19.3], [-6.29, 2.51, 20.23], [-5.74, 3.77, 20.9], [-0.25, 1.26, 6.76], [-6.39, 3.77, 7.53], [0.15, 3.78, 7.78], [-0.01, 2.52, 8.61], [-6.29, 5.03, 9.51], [-6.29, 6.29, 10.4], [-0.0, 3.77, 11.28], [0.0, 2.52, 12.17], [-6.29, 5.03, 13.06], [1.26, 3.77, 13.95], [0.0, 3.77, 14.84], [0.0, 2.52, 15.73], [-6.29, 5.03, 16.62], [1.25, 3.78, 17.51], [-0.0, 3.77, 18.42], [-0.0, 2.43, 19.29], [-6.29, 5.03, 20.23], [0.7, 3.78, 20.9], [-0.25, 3.78, 6.76], [1.15, 3.77, 7.53], [0.15, 6.29, 7.78], [-0.01, 5.03, 8.61], [1.26, 5.03, 9.51], [1.26, 6.29, 10.4], [-0.0, 6.29, 11.28], [0.0, 5.03, 12.17], [1.26, 5.03, 13.06], [1.26, 6.29, 13.95], [0.0, 6.29, 14.84], [0.0, 5.03, 15.73], [1.26, 5.03, 16.62], [1.26, 6.29, 17.51], [-0.0, 6.29, 18.37], [-0.0, 5.12, 19.29], [1.26, 5.04, 20.23], [1.77, 6.3, 20.95], [-0.25, 6.29, 6.76], [1.15, 6.29, 7.53], [-2.37, 1.26, 7.78], [-0.01, 7.55, 8.61], [1.26, 7.55, 9.51], [-1.26, 1.26, 10.4], [-2.52, 1.26, 11.28], [0.0, 7.55, 12.17], [1.26, 7.55, 13.06], [-1.26, 1.26, 13.95], [-2.52, 1.26, 14.84], [0.0, 7.55, 15.73], [1.26, 7.55, 16.62], [-1.26, 1.26, 17.51], [-2.52, 1.26, 18.42], [-0.0, 7.46, 19.29], [1.26, 7.55, 20.23], [-1.82, 1.26, 20.91], [-2.76, 1.26, 6.76], [-1.36, 1.26, 7.53], [-2.54, 3.64, 44.4], [-3.17, 1.77, 43.25], [-1.92, 5.51, 43.25], [-5.65, 6.89, 43.3], [-6.98, 2.9, 43.3], [-1.24, 1.12, 41.93], [-5.1, 2.41, 41.93], [-2.54, 3.64, 41.87], [-3.85, 6.15, 41.94], [0.01, 4.87, 41.93], [-5.06, 8.67, 41.96], [-4.37, 4.25, 40.57], [-0.71, 3.02, 40.57], [0.66, 6.76, 40.59], [-3.23, 8.06, 40.6], [-2.54, 3.63, 39.17], [-5.06, 8.67, 39.17], [-3.16, 1.8, 37.76], [-1.93, 5.46, 37.75], [-5.68, 6.84, 37.76], [-6.96, 2.94, 37.75], [-1.28, 1.12, 36.42], [-5.06, 2.37, 36.4], [-2.54, 3.63, 36.41], [-3.8, 6.15, 36.42], [-0.03, 4.89, 36.4], [-5.06, 8.66, 36.41], [-4.37, 4.25, 35.07], [-0.71, 3.01, 35.07], [0.66, 6.77, 35.07], [-3.23, 8.05, 35.07], [-2.54, 3.63, 33.66], [-5.06, 8.67, 33.66], [-3.16, 1.8, 32.25], [-1.93, 5.46, 32.25], [-5.68, 6.84, 32.25], [-6.96, 2.94, 32.25], [-1.28, 1.12, 30.92], [-5.06, 2.37, 30.9], [-2.54, 3.63, 30.9], [-3.8, 6.15, 30.92], [-0.03, 4.89, 30.9], [-5.06, 8.66, 30.9], [-4.37, 4.25, 29.56], [-0.71, 3.01, 29.56], [0.66, 6.77, 29.56], [-3.23, 8.05, 29.56], [-2.54, 3.65, 28.15], [-5.06, 8.67, 28.17], [-3.18, 1.82, 26.75], [-1.89, 5.48, 26.74], [-5.64, 6.83, 26.76], [-7.0, 2.97, 26.78], [-1.3, 1.14, 25.42], [-5.08, 2.49, 25.42], [-2.54, 3.64, 25.39], [-3.78, 6.16, 25.41], [0.0, 4.8, 25.4], [-5.06, 8.68, 25.47], [-4.29, 4.28, 24.05], [-0.78, 3.01, 24.04], [0.66, 6.72, 24.09], [-3.23, 8.14, 24.1], [-5.04, 8.76, 22.75]], "largest_force_eV_per_A": 0.085}, "notes_on_the_results": {"warnings": ["Alone, the slab of C has states deep in its gap, as a face that isn't fully reconstructed does. Its bare levels, the dipole and the work may therefore be far from a real surface's, and so may the line-up where the crystals hardly bond.", "Cu₃VSe₄'s bare levels, and so the dipole, are those of its partly filled plane, and may be far from a real surface's. So may the line-up, where the crystals hardly bond.", "Alone, the slab of Cu₃VSe₄ has rearranged, moving an atom of Cu by 3.9 Å. Its bare levels are that slab's, and the work is measured against it.", "The joined cell is the search's own, and wasn't started again from the lower bare film, so it may not be the lowest. A lower one would have a higher work, and could have another line-up and dipole.", "The comparison with measurements had each search's own bare slabs and joined cell, so it doesn't test a work that is found this way."], "why_null": "Values of bare_ionisation_energy_eV, bare_electron_affinity_eV, work_of_separation_J_per_m2 and interface_dipole_eV that aren't known to be sound are left out."}, "run_times": ["structure search with the learned potential PET-MAD and D3 (244 atoms): 881 s on 16 vCPUs (Intel Xeon).", "r²SCAN+rVV10 potentials and edges of a bulk crystal in our DFT code, 2 runs (2 to 8 atoms): 6 to 7 s each on 16 vCPUs (AMD EPYC, Intel Xeon).", "HSE06 band edges of a bulk crystal in our DFT code, 2 runs (2 to 8 atoms): 4 to 11 s each on 16 vCPUs (AMD EPYC, Intel Xeon).", "r²SCAN+rVV10 relaxation of a slab in our DFT code, 3 runs (64 to 244 atoms): 56 to 1,401 s each on 16 vCPUs (AMD EPYC).", "r²SCAN+rVV10 single point of a slab in our DFT code, 3 runs (64 to 244 atoms): 92 to 436 s each on 16 vCPUs (Intel Xeon).", "r²SCAN+rVV10 relaxation of the film that starts from the table's slab in our DFT code (64 atoms): 73 s on 16 vCPUs (Intel Xeon).", "r²SCAN+rVV10 single point of the film that starts from the table's slab in our DFT code (64 atoms): 81 s on 16 vCPUs (Intel Xeon).", "HSE06 band edges of C, at listed points and over the zone, in our DFT code (2 atoms): 6 s on 16 vCPUs (AMD EPYC).", "HSE06 band edges of Cu₃VSe₄, at listed points and over the zone, in our DFT code (8 atoms): 19 s on 16 vCPUs (AMD EPYC)."]}